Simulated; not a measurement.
{"property": "how strain changes a point defect's energies", "host": "crystalline InGaZnO4 with Ga and Zn ordered", "formula": "InGaZnO4", "defect": "Al on a site of Ga paired with N on a site of O", "symbol": "Al_Ga–N_O", "method": "Plane-wave PAW DFT, in a supercell of 168 sites with one k-point away from Γ, Gaussian smearing of 0.01 eV and no symmetry, at 0 K and without vibrations, dispersion or spin–orbit coupling. Each charge starts from its own lowest site, structure and spin, which a search of many sites, rebonded shapes and random moves had found in r²SCAN and HSE06, without strain and with an older build. HSE06 relaxed the atoms to 0.005 eV/Å without strain, and to 0.01 at each strain of the series. DD-r²SCAN and r²SCAN each moved the atoms again, without strain. Each method has its own lattice and elastic constants, and its cutoff's middle is 510 eV in HSE06, 570 eV in DD-r²SCAN and 570 eV in r²SCAN. DD-r²SCAN is a dielectric-dependent global hybrid on r²SCAN, whose 24.7% of exact exchange is the inverse of r²SCAN's optical permittivity. Each relaxed cell was searched for lower electronic states, with an open shell's net spin held. A strained one starts from the unstrained structure and magnetic order, so another form may come lower under strain. Dipoles come from the stress less the perfect supercell's, averaged over the defect's own symmetry. Charged formation energies have Kumagai and Oba's correction, with r²SCAN's static permittivity and its slope in the strain. Their dipoles take the band edge's own slope, in place of the program's estimated offset.", "known_error": "Against measurements, and as a share of their mean size, HSE06 missed the volumes of 12 dopants in Si, Ge, GaAs and diamond by 20% on average, the pressure shifts of 16 levels in Si, Ge, GaAs and InP by 19%, and the traceless dipoles of 6 defects in Si and diamond by 26%, with every clear sign right. Most of those levels' shifts are largely the band's own. No other host was checked, and so no oxide or nitride.", "definitions": "Strain and stress are positive in tension. The conventional cell's a lies along x and its b in the plane of x and y, and tensors are listed as xx, yy, zz, yz, xz and xy. The elastic dipole is minus the formation energy's slope in the strain, with the atoms' chemical potentials fixed. The relaxation volume is that energy's slope in the pressure, where 1 Å³ is 6.24 meV/GPa. It's the crystal's change of volume at a fixed number of sites. An atom's listed neighbours are only its nearest, and may leave out bonds that are over about a tenth longer. A charged defect's values depend on where its electrons go, and have the Fermi level tied to the valence band's top unless they name the conduction band. Where a strain splits either edge, dipoles and slopes take its mean, while the series takes the highest valence state and the lowest conduction one. Under biaxial strain the crystal is a film on the named plane with a free face, and under uniaxial stress a bar along the named direction with free sides, both by linear elasticity. The values hold only for the printed form and its copies under the host's symmetry. Any form on an unlike site or along an unlike bond wasn't strained, though it can lie close in energy and have slopes of the other sign.", "notes": ["At the charge 0: In the search this pair lay above its separated parts at every Fermi level, so it isn't bound, and would last only while they can't move.", "At the charge -1: In the search this pair lay above its separated parts at every Fermi level, so it isn't bound, and would last only while they can't move.", "By the search it can also take the charge +4 and +5, at which it wasn't strained.", "All the methods share a supercell and k-point that needn't have the host's symmetry. Where an unpaired electron has nearly equal orbitals to choose from, that can pick one or turn the dipole."], "host_crystal": {"space_group": "P2/m", "a_b_c_Å": {"HSE06": [5.751, 3.292, 8.862], "DD-r²SCAN": [5.718, 3.272, 8.774], "r²SCAN": [5.758, 3.296, 8.828]}, "β_in_HSE06_degrees": 103.1, "volume_per_atom_Å3": {"HSE06": 11.67, "DD-r²SCAN": 11.42, "r²SCAN": 11.65}, "bulk_modulus_GPa": {"HSE06": 171, "DD-r²SCAN": 189, "r²SCAN": 176}, "elastic_constants_in_HSE06_GPa": {"C11": 278, "C12": 146, "C13": 133, "C15": 8, "C22": 283, "C23": 132, "C25": -10, "C33": 206, "C35": 2, "C44": 73, "C46": -11, "C55": 71, "C66": 66}, "band_gap_eV": {"HSE06": 3.03, "DD-r²SCAN": 4.2, "r²SCAN": 1.79}, "gap_under_pressure_meV_per_GPa": {"HSE06": 23.1, "DD-r²SCAN": 23.0, "r²SCAN": 19.7}, "dipole_to_add_per_unit_charge_for_the_conduction_band_in_HSE06_eV": [6.1, 8.3, 1.0, 0.0, 0.0, 0.0]}, "states": [{"charge": 2, "net_spin_μB": 1, "structure_in_HSE06": {"point_group_within_0.04_Å": "m", "in_words": "One Al has 3 O at 1.76 to 1.81 Å, 1 N at 1.85 Å and 1 O at 2.05 Å, and lies 0.44 Å from a site of Ga, which in the perfect crystal has 5 neighbours at a mean 1.95 Å. One N has 1 O at 1.36 Å, 1 Al at 1.85 Å and 2 Zn at 2.12 Å, and lies 0.63 Å from a site of O, which in the perfect crystal has 4 neighbours at a mean 2.00 Å. One O lies between the sites, with 1 N at 1.36 Å, 1 Al at 2.05 Å and 1 In at 2.24 Å. A site of O, which in the perfect crystal has 4 neighbours at a mean 2.15 Å, is empty, with 1 Al at 2.36 Å and 3 In at 2.41 to 2.45 Å from its middle. The largest moments, in μB, are 0.45 on N and 0.34 on O.", "nearest_atoms_Å": ["Al 0.73 0.00 -1.21", "N -1.01 0.00 -0.55", "O -0.26 0.00 0.59", "O 1.50 1.57 -0.98", "O 1.50 -1.57 -0.97", "O 0.51 0.00 -3.01", "Zn -2.34 1.64 -0.64", "Zn -2.34 -1.64 -0.63", "In -1.54 -0.01 2.43", "In 1.56 1.76 2.45", "In 1.57 -1.78 2.48"]}, "Bader_charges_and_volumes_in_HSE06": "Al +2.56 e and 3.4 Å³; N -0.75 e and 11.9 Å³; O -0.79 e and 12.7 Å³; the perfect host's Ga +1.99 e and 8.0 Å³; the perfect host's In +1.98 e and 11.6 Å³; the perfect host's O -1.33 e and 13.1 Å³; the perfect host's Zn +1.35 e and 9.8 Å³", "elastic_dipole_eV": {"HSE06": [9.3, 0.1, 17.2, 0.0, -2.4, 0.0], "DD-r²SCAN": [9.8, 0.3, 17.4, 0.0, -2.9, 0.0], "r²SCAN": [9.2, 0.5, 17.0, 0.0, -3.1, 0.0]}, "relaxation_volume_Å3": {"HSE06": 10.5, "DD-r²SCAN": 9.5, "r²SCAN": 9.7}, "relaxation_volume_with_the_Fermi_level_at_the_conduction_band_Å3": {"HSE06": 17.9, "DD-r²SCAN": 16.9, "r²SCAN": 16.0}, "slopes_of_the_formation_energy": {"meV_per_%_of_biaxial_strain": {"(0 0 1)": {"HSE06": 129, "DD-r²SCAN": 115, "r²SCAN": 115}}, "meV_per_%_of_strain_under_uniaxial_stress": {"[1 0 0]": {"HSE06": -20, "DD-r²SCAN": -30, "r²SCAN": -24}}}}, {"charge": 0, "net_spin_μB": 1, "structure_in_HSE06": {"point_group_within_0.04_Å": "1", "in_words": "One Al has 3 O at 1.80 to 1.89 Å, 1 N at 1.89 Å and 1 O at 2.10 Å, and lies on a site of Ga, which in the perfect crystal has 5 neighbours at a mean 1.95 Å. One N has 1 Al at 1.89 Å, 1 Ga at 1.92 Å and 1 Zn at 1.98 Å, and lies on a site of O, which in the perfect crystal has 4 neighbours at a mean 2.04 Å. The largest moments, in μB, are 0.73 on N.", "nearest_atoms_Å": ["Al -0.46 -0.82 0.06", "N 0.46 0.82 -0.06", "O -2.23 -0.80 -0.23", "O 0.43 -2.40 -0.12", "O -0.44 -0.78 1.95", "Ga -0.44 2.51 0.08", "Zn 2.43 0.86 0.13", "O -0.42 -0.75 -2.04"]}, "Bader_charges_and_volumes_in_HSE06": "Al +2.56 e and 3.5 Å³; N -1.38 e and 14.9 Å³", "elastic_dipole_eV": {"HSE06": [-1.7, -1.0, -1.2, 0.0, -0.6, 0.1], "DD-r²SCAN": [-1.6, -0.8, -0.7, 0.0, -0.6, 0.1], "r²SCAN": [-1.9, -1.3, -1.5, 0.1, -0.5, 0.1]}, "relaxation_volume_Å3": {"HSE06": -1.2, "DD-r²SCAN": -0.8, "r²SCAN": -1.4}, "slopes_of_the_formation_energy": {"meV_per_%_of_biaxial_strain": {"(0 0 1)": {"HSE06": 12, "DD-r²SCAN": 15, "r²SCAN": 13}}, "meV_per_%_of_strain_under_uniaxial_stress": {"[1 0 0]": {"HSE06": 8, "DD-r²SCAN": 9, "r²SCAN": 8}}}}, {"charge": -1, "net_spin_μB": 0, "structure_in_HSE06": {"point_group_within_0.1_Å": "m", "in_words": "One Al has 4 O at 1.80 to 2.00 Å and 1 N at 1.96 Å, and lies on a site of Ga, which in the perfect crystal has 5 neighbours at a mean 1.95 Å. One N has 1 Ga at 1.84 Å, 2 Zn at 1.92 Å and 1 Al at 1.96 Å, and lies on a site of O, which in the perfect crystal has 4 neighbours at a mean 2.00 Å.", "nearest_atoms_Å": ["Al 0.00 0.00 0.97", "N 0.00 0.00 -0.98", "O -1.80 -0.01 1.03", "Ga -1.76 0.00 -1.53", "O 0.90 1.63 1.00", "O 0.90 -1.63 1.00", "Zn 0.97 -1.56 -1.54", "Zn 0.97 1.56 -1.54", "O 0.05 0.00 2.97"]}, "Bader_charges_and_volumes_in_HSE06": "Al +2.56 e and 3.5 Å³; N -1.76 e and 14.4 Å³", "elastic_dipole_eV": {"HSE06": [-2.0, 0.0, -3.0, 0.0, -0.2, 0.0], "DD-r²SCAN": [-2.0, 0.0, -3.0, 0.0, -0.1, 0.0], "r²SCAN": [-2.6, -0.7, -3.4, 0.0, 0.0, 0.0]}, "relaxation_volume_Å3": {"HSE06": -1.9, "DD-r²SCAN": -1.7, "r²SCAN": -2.3}, "relaxation_volume_with_the_Fermi_level_at_the_conduction_band_Å3": {"HSE06": -5.6, "DD-r²SCAN": -5.4, "r²SCAN": -5.4}, "slopes_of_the_formation_energy": {"meV_per_%_of_biaxial_strain": {"(0 0 1)": {"HSE06": -18, "DD-r²SCAN": -18, "r²SCAN": -9}}, "meV_per_%_of_strain_under_uniaxial_stress": {"[1 0 0]": {"HSE06": 6, "DD-r²SCAN": 7, "r²SCAN": 10}}}}], "levels": [{"transition": "(+2/0)", "notes": ["These charges' lowest forms are different centres, on unlike sites, along unlike axes or with their parts exchanged. So this level and its shifts hold only if the defect can move from one to the other."], "above_the_valence_band_eV": {"HSE06": 1.14, "DD-r²SCAN": 1.48, "r²SCAN": 0.05}, "growth_of_its_distance_from_the_valence_band_meV_per_GPa": {"HSE06": -37, "DD-r²SCAN": -32, "r²SCAN": -35}, "growth_of_its_distance_from_the_conduction_band_meV_per_GPa": {"HSE06": 60, "DD-r²SCAN": 55, "r²SCAN": 54}}, {"transition": "(0/-1)", "notes": ["These charges' lowest forms are different centres, on unlike sites, along unlike axes or with their parts exchanged. So this level and its shifts hold only if the defect can move from one to the other."], "above_the_valence_band_eV": {"HSE06": 2.27, "DD-r²SCAN": 2.98, "r²SCAN": 1.4}, "growth_of_its_distance_from_the_valence_band_meV_per_GPa": {"HSE06": -5, "DD-r²SCAN": -5, "r²SCAN": -5}, "growth_of_its_distance_from_the_conduction_band_meV_per_GPa": {"HSE06": 28, "DD-r²SCAN": 28, "r²SCAN": 25}}], "agreement_of_the_methods": "Each of the defect's volumes and slopes has 3 methods. Of the 15 that aren't close to zero, they agree on every sign, and their range is a median 12% of the largest size. They agree on the order of the charges' volumes.", "series_in_HSE06": {"hydrostatic_pressure": {"volume_change_%": [-1.5, 0.0, 1.5], "pressure_GPa": [2.68, 0.0, -2.45], "band_gap_eV": [3.092, 3.032, 2.974], "charge_+2": {"change_in_formation_energy_meV": [166, 0, -171], "the_same_at_the_conduction_band_meV": [285, 0, -288], "mean_distance_from_Al_to_its_3_nearest_O_Å": [1.773, 1.779, 1.785], "mean_distance_from_N_to_its_1_nearest_O_Å": [1.361, 1.36, 1.358]}, "charge_0": {"change_in_formation_energy_meV": [-20, 0, 17], "mean_distance_from_Al_to_its_3_nearest_O_Å": [1.829, 1.836, 1.842], "mean_distance_from_N_to_its_1_nearest_Al_Å": [1.883, 1.892, 1.901]}, "charge_-1": {"change_in_formation_energy_meV": [-34, 0, 29], "mean_distance_from_Al_to_its_4_nearest_O_Å": [1.869, 1.879, 1.891], "mean_distance_from_N_to_its_1_nearest_Ga_Å": [1.836, 1.843, 1.851]}, "(+2/0)_between_different_centres_above_the_valence_band_eV": [1.048, 1.141, 1.235], "(0/-1)_between_different_centres_above_the_valence_band_eV": [2.252, 2.266, 2.277]}, "biaxial_strain_on_(0 0 1)": {"strain_%": [-2.0, -1.0, 0.0, 1.0, 2.0], "stress_GPa": [-5.47, -2.64, 0.0, 2.47, 4.77], "volume_change_per_unit_strain": 0.71, "band_gap_eV": [3.303, 3.166, 3.032, 2.904, 2.783], "rise_of_the_valence_top_beyond_its_mean_slope_meV": [0, 0, 0, -1, -5], "charge_+2": {"change_in_formation_energy_meV": [-298, -137, 0, 119, 221], "the_same_at_the_conduction_band_meV": [243, 130, 0, -138, -278], "mean_distance_from_Al_to_its_3_nearest_O_Å": [1.762, 1.771, 1.779, 1.786, 1.791], "mean_distance_from_N_to_its_1_nearest_O_Å": [1.349, 1.355, 1.36, 1.363, 1.366]}, "charge_0": {"change_in_formation_energy_meV": [-15, -10, 0, 15, 36], "mean_distance_from_Al_to_its_3_nearest_O_Å": [1.816, 1.827, 1.836, 1.843, 1.848], "mean_distance_from_N_to_its_1_nearest_Al_Å": [1.867, 1.879, 1.892, 1.904, 1.917]}, "charge_-1": {"change_in_formation_energy_meV": [39, 20, 0, -19, -38], "mean_distance_from_Al_to_its_4_nearest_O_Å": [1.877, 1.877, 1.879, 1.884, 1.89], "mean_distance_from_N_to_its_1_nearest_Ga_Å": [1.834, 1.839, 1.843, 1.849, 1.855]}, "(+2/0)_between_different_centres_above_the_valence_band_eV": [1.283, 1.205, 1.141, 1.089, 1.048], "(0/-1)_between_different_centres_above_the_valence_band_eV": [2.32, 2.296, 2.266, 2.231, 2.192]}, "uniaxial_stress_along_[1 0 0]": {"strain_%": [-1.0, 0.0, 1.0], "stress_GPa": [-1.73, 0.0, 1.7], "volume_change_per_unit_strain": 0.24, "band_gap_eV": [3.063, 3.032, 3.002], "charge_+2": {"change_in_formation_energy_meV": [19, 0, -20], "the_same_at_the_conduction_band_meV": [80, 0, -81], "mean_distance_from_Al_to_its_3_nearest_O_Å": [1.778, 1.779, 1.78], "mean_distance_from_N_to_its_1_nearest_O_Å": [1.359, 1.36, 1.36]}, "charge_0": {"change_in_formation_energy_meV": [-7, 0, 9], "mean_distance_from_Al_to_its_3_nearest_O_Å": [1.833, 1.836, 1.838], "mean_distance_from_N_to_its_1_nearest_Al_Å": [1.889, 1.892, 1.895]}, "charge_-1": {"change_in_formation_energy_meV": [-5, 0, 6], "mean_distance_from_Al_to_its_4_nearest_O_Å": [1.879, 1.879, 1.88], "mean_distance_from_N_to_its_1_nearest_Ga_Å": [1.842, 1.843, 1.845]}, "(+2/0)_between_different_centres_above_the_valence_band_eV": [1.128, 1.141, 1.155], "(0/-1)_between_different_centres_above_the_valence_band_eV": [2.268, 2.266, 2.263]}}, "run_times": ["HSE06 relaxation and search for lower states of the perfect supercell, in the DFT code (168 atoms): 39 s on one H100.", "HSE06 relaxation and search for lower states, in the DFT code, 2 runs (168 atoms): 35 to 38 s each on one H200.", "HSE06 relaxations and searches for lower states under strain of the perfect supercell, in the DFT code, 3 runs (168 atoms): 62 to 110 s each on one H200.", "HSE06 relaxations and searches for lower states under strain, in the DFT code, 3 runs (168 atoms): 222 to 232 s each on one H200.", "HSE06 relaxation and search for lower states, in the DFT code (168 atoms): 36 s on one H100.", "DD-r²SCAN relaxation and search for lower states of the perfect supercell, in the DFT code (168 atoms): 48 s on one H200.", "DD-r²SCAN relaxation and search for lower states, in the DFT code, 3 runs (168 atoms): 47 to 59 s each on one H200.", "r²SCAN relaxation and search for lower states of the perfect supercell, in the DFT code (168 atoms): 88 s on 16 vCPUs (AMD EPYC).", "r²SCAN relaxation and search for lower states, in the DFT code, 3 runs (168 atoms): 146 to 258 s each on 16 vCPUs (AMD EPYC)."]}